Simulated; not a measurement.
{"formula": "Mg2Hg2SF6", "space_group": "Fd-3m", "property": "effective masses", "method": {"name": "r²SCAN without spin–orbit coupling or phonons, as the bare bands' conductivity masses, averaged over each edge's carriers at 300 K", "program": "The DFT code and BoltzTraP2 26.3.1", "known_error": "We have no test on bands as narrow as its holes', whose masses depend strongly on the functional, and whose real carriers often hop as small polarons, while in our tests the electrons' masses of 12 semiconductors were 8% off HSE06's."}, "notes": ["The distance to the next band is the least at one k-point, among the states within 0.1 eV of the edge.", "Spin–orbit coupling on its heavy atoms can change the masses markedly.", "Spin–orbit coupling splits a degenerate valence top, and in our tests on nine cubic crystals made the holes' density-of-states mass 1.8 times lighter.", "The remaining notes are on the crystal's structure and ground state.", "The gap of a halide in r²SCAN is typically 25 to 35% too narrow, by our tests.", "With spin–orbit coupling a gap in r²SCAN is usually too narrow, so it needn't be nearer the real one than the gap without."], "values": {"electron_mass_mₑ": 0.47, "electron_density_of_states_mass_mₑ": 0.46, "effective_density_of_conduction_states_at_300_K_per_cm3": 7.9e+18, "conduction_bottom_at": "Γ", "distance_to_the_next_conduction_band_eV": 2.34, "hole_mass_mₑ": 3.6, "hole_density_of_states_mass_mₑ": 18, "effective_density_of_valence_states_at_300_K_per_cm3": 1.9e+21, "valence_top_at": "L", "distance_to_the_next_valence_band_eV": 0.0}, "structure": {"origin_choice": 2, "cell": {"a": 10.707}, "sites": [["Mg", "16c", 0, 0, 0], ["Hg", "16d", 0.5, 0.5, 0.5], ["S", "8b", 0.375, 0.375, 0.375], ["F", "48f", 0.3168, 0.125, 0.125]], "relaxed_in": "r²SCAN", "starting_structure": "a guess, made by putting other elements into another crystal's structure, and relaxing or resizing it with learned potentials"}, "ground_state": {"method": "r²SCAN", "program": "dft", "energy_above_hull_meV_per_atom": 0, "magnetic_order": "none"}, "notes_on_the_results": {"notes": ["Two bands meet at the valence top, to within 5 meV."]}, "run_times": {"this_property": ["r²SCAN single point with band energies, 2 runs (22 atoms, 3×3×3 k-mesh): 5 s (bands at 1 k-point) and 9 s (bands at 16 k-points) on 4 vCPUs (AMD EPYC).", "r²SCAN single point with band energies, 4 runs (22 atoms, 3×3×3 k-mesh): from 13 s (bands at 96 k-points) to 23 s (bands at 320 k-points) on 16 vCPUs, summing to 82 s.", "BoltzTraP2, band interpolation and Boltzmann transport (22 atoms, 5 bands, 323 irreducible k-points): 5 s on 4 vCPUs (Intel Xeon).", "Together these used 23 vCPU-minutes."]}}